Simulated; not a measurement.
{"material": "P6/mmm SrAg₅(0001) on I-42m Ag₂ZnSnS₄(103)", "family": "metals on semiconductors and insulators", "design": {"substrate": "Ag2ZnSnS4", "film": "SrAg5", "fit": 1}, "method": "One abrupt interface between two stoichiometric slabs in vacuum, at 0 K, with the film strained to the substrate. Indices are on the axes of each space group's standard setting. Each crystal was relaxed beforehand in r²SCAN+rVV10 in VASP. The learned potential PET-MAD ranked its faces and endings, and with D3 chose the arrangement, and but for magnetic metals and some other magnets set the film's thinning and inner displacements and each slab's far face, which DFT holds as they are. r²SCAN+rVV10 in our DFT code (PAW, 480 eV, dipole correction) relaxed up to 6 Å on each side of the interface, and the same atoms of each slab alone, for up to three pairs of endings. The values are those of the pair with the highest work of separation less the cost of its two cuts, which is the potential's less what the bare slabs gain in DFT. Band edges are those of the unstrained bulk crystals in HSE06, plus any spin–orbit shift from r²SCAN in VASP, lined up by the atoms' potentials in each slab's middle, and followed to the interface along any field there.", "check_against_measurements": {"summary": "The barriers were compared with published measurements on 249 pairs, whatever face was measured and with a pair's two barriers related by its measured gap, and were 0.45 eV off for electrons and 0.53 for holes (root mean square), with the largest misses on wide gaps. Their differences between two substrates under one metal beat predicting none, though for electrons only narrowly without the gaps of over 5 eV, but those between two metals on one substrate didn't: they were 0.44 eV off against 0.38, though 70% of those measured at 0.2 eV or more had the right sign. The works were compared with those of 62 pairs, mostly from liquid drops on ceramics or glass and then raised by 28% (the median by which the solid metals' calculated surface energies exceed their liquids' measured surface tensions), and were 0.76 J/m² too high on average, most of all on nitrides, SiC and diamond, and their differences were worse than predicting none (1.04 against 0.54 J/m²). The dipole is unchecked. Where two metals' barriers were calculated to differ by 0.65 eV or more, the measured difference was typically a third of that, so a ranking of metals is the calculation's, and may not hold in real contacts. The 25 electron barriers that were calculated at 0.6 eV or less, with 1.5 eV or more for holes, were 0.5 eV too low on average. About a fifth of the library was added after this comparison: most of its magnets, ordered alloys and semimetals, every crystal of over 24 atoms, and those with Pr, Nd or a noble gas. Eleven electron barriers with those metals, seven of them Cr's, were then 0.77 eV off, or 0.43 without Cr on BN, which was 2.2 eV too low. Three more were stopped unfinished.", "properties": {"electron barrier": {"bar": "missed, with an error in a change of substrate of 0.63 eV, against a bar of 0.40 and 1.31 for predicting no change", "least_change_taken_as_resolved": "0.65 eV"}, "hole barrier": {"bar": "missed, with an error in a change of substrate of 0.80 eV, against a bar of 0.40 and 1.71 for predicting no change", "least_change_taken_as_resolved": "0.8 eV"}}, "failed": {"a barrier's change between two metals on one substrate": "an error of 0.44 eV, against a bar of 0.40 and 0.38 for predicting no change", "work of separation": "an error in a change of 1.04 J/m², against a bar of 0.45 and 0.54 for predicting no change"}}, "known_limit": "Against measurements of liquid metals on crystals with a gap, this method's works of separation did worse than predicting no change. They are those of ideal, clean faces, and can be many times the measured ones, above all on diamond, SiC and nitrides. Our DFT code often warns that a k-mesh, which is shifted off Γ, lacks the crystal's symmetry. For 107 bulk crystals with that warning, the HSE06 gaps were within 0.1 eV of VASP's. Its effect on the slabs is untested.", "warnings": ["Nothing tests how far the two crystals would react in time, or whether this interface could be grown. Other faces, endings or oxygen contents can give very different values."], "caution": "Some of these results are doubtful; see the notes after them.", "substrate": {"formula": "Ag2ZnSnS4", "space_group": "I-42m", "lattice_lengths_A": [5.451, 5.451, 12.152], "face": "(103)", "cells_in_the_ending": 1, "outer_planes_before_relaxing": "SnS, S at 0.6 Å, Ag at 1.1 Å, S at 1.6 Å", "on_the_relaxed_bare_face": "each element's outermost atom lies at a depth of 0.0 Å for S, 0.9 Å for Sn, 1.6 Å for Ag and 1.8 Å for Zn", "hse06_gap_eV": 1.32, "r2scan_rvv10_gap_without_spin_orbit_coupling_eV": 0.64, "spin_orbit_coupling_included": true, "bare_ionisation_energy_eV": 6.16, "bare_electron_affinity_eV": 4.83}, "film": {"formula": "SrAg5", "space_group": "P6/mmm", "lattice_lengths_A": [5.697, 5.697, 4.548], "face": "(0001)", "cells_in_the_ending": 1, "outer_planes_before_relaxing": "SrAg₂, Ag₃ at 2.3 Å", "on_the_relaxed_bare_face": "each element's outermost atom lies at a depth of 0.0 Å for Ag and 0.3 Å for Sr", "note": "The lattice lengths are the unstrained crystal's, and the bare levels the strained film's.", "bare_work_function_eV": 3.72}, "fit": "4 cells of SrAg₅(0001) on 2 of Ag₂ZnSnS₄(103), with [11-20] along [010], in 111.0 Å² and 184 atoms; the film is strained by +3.2% and −4.3% in the plane and +0.7% along its normal", "values": {"electron_barrier_eV": 0.24, "hole_barrier_eV": 1.09, "work_of_separation_J_per_m2": 1.46, "shortest_distance_across_A": 2.47, "interface_dipole_eV": -1.35}, "standard_errors": {"electron_barrier_eV": 0.2, "hole_barrier_eV": 0.2, "interface_dipole_eV": 0.2}, "definitions": {"electron_barrier_eV": "The substrate's conduction edge less the Fermi level.", "hole_barrier_eV": "The Fermi level less the substrate's valence edge.", "work_of_separation_J_per_m2": "The energy to part the interface into two relaxed slabs, with the film still strained.", "shortest_distance_across_A": "The shortest distance between an atom of the substrate and one of the film.", "interface_dipole_eV": "How far joining raises the film's levels against the substrate's, from where a common vacuum level puts them.", "standard_errors": "Rough allowances for tied endings, a field in a slab, charge in r²SCAN's bands or a semimetal's gap on the k-mesh. They aren't statistical, and leave out the method's own error."}, "search": ["the learned potential PET-MAD, with D3's dispersion, relaxed 32 placings of 4 pairs of endings, and has a work of separation of 1.48 J/m² for this one", "Ag₂ZnSnS₄ ends, before relaxing and in one cell of its face, in SnS, S at 0.6 Å, Ag at 1.1 Å, S at 1.6 Å", "SrAg₅ ends, before relaxing and in one cell of its face, in SrAg₂, Ag₃ at 2.3 Å"], "other_endings": ["in the same DFT with Ag₂ZnSnS₄ ending in Ag, S at 0.5 Å, Zn at 0.8 Å, S at 1.1 Å, which ranks 0.16 J/m² behind: electron barrier 0.17 eV, hole barrier 1.15 eV, dipole −1.20 eV and work of separation 1.30 J/m², with a bare ionisation energy of 6.07 eV for Ag₂ZnSnS₄ and Ag–S nearest across (its joined cell's furthest atom, of Ag, moved 2.07 Å; less sure, for charge in r²SCAN's own bands and a rearranged joined cell)", "in the same DFT with SrAg₅ ending in Ag₃, SrAg₂ at 2.3 Å, which ranks 0.28 J/m² behind: electron barrier 0.45 eV, hole barrier 0.88 eV, dipole −1.09 eV and work of separation 1.18 J/m², with a bare work function of 4.19 eV for SrAg₅ and Ag–S nearest across (its joined cell's furthest atom, of Sn, moved 0.65 Å)"], "bonding": "shortest distance across 2.47 Å (Ag–S, the film's atom first); contacts within 1.17 times their covalent radii and 0.7 Å of both atoms' shortest: Ag–S 2.7 per nm² at 2.47–2.70 Å, Ag–Sn 3.6 per nm² at 2.72–3.14 Å, Ag–Ag 3.6 per nm² at 2.79–2.85 Å, Sr–S 4.5 per nm² at 2.81–3.15 Å, Sr–Ag 1.8 per nm² at 3.17–3.56 Å, Sr–Sn 0.9 per nm² at 3.46 Å, Sr–Zn 0.9 per nm² at 3.57 Å", "structure": {"cell_A": [[5.451, 0.0, 0.0], [0.0, 20.373, 0.0], [0.0, 0.0, 50.4]], "symbols": "Ag S Zn S Ag S Sn S Ag S Zn S Ag S Sn S Ag S Zn S Ag S Sn S Ag S Zn S Ag S Sn S Ag S Zn S Ag S Sn S Ag S Zn S Ag S Sn S Ag S Zn S Ag S Sn S Ag S Zn S Ag S Sn S Ag S Zn S Ag S Sn S Ag S Zn S Ag S Sn S Ag S Zn S Ag S Sn S Ag S Zn S Ag S Sn S Ag S Zn S Ag S Sn S Ag S Zn S Ag S Sn S Ag Ag Ag Sr Ag Ag Ag Ag Ag Sr Ag Ag Ag Ag Ag Sr Ag Ag Ag Ag Ag Sr Ag Ag Ag Ag Ag Sr Ag Ag Ag Ag Ag Sr Ag Ag Ag Ag Ag Sr Ag Ag Ag Ag Ag Sr Ag Ag Ag Ag Ag Sr Ag Ag Ag Ag Ag Sr Ag Ag Ag Ag Ag Sr Ag Ag Ag Ag Ag Sr Ag Ag", "substrate_atoms": 112, "positions_from_the_learned_potential_A": [[2.62, 3.3, 8.25], [1.03, 1.69, 7.65], [4.95, 10.04, 8.49], [4.1, 8.09, 7.97], [0.08, 6.88, 9.37], [4.27, 4.33, 9.52], [5.35, 2.15, 9.75], [4.02, 0.12, 9.98], [3.09, 8.37, 10.25], [1.57, 6.3, 11.14], [2.74, 4.3, 11.34], [1.41, 2.41, 11.66], [2.74, 0.29, 12.15], [4.05, 8.45, 12.69], [0.0, 6.5, 12.98], [4.05, 4.54, 13.27], [0.0, 2.5, 13.79], [4.12, 0.4, 14.28], [2.73, 8.68, 14.61], [1.4, 6.78, 14.94], [2.73, 4.69, 15.42], [1.33, 2.64, 15.94], [2.73, 0.69, 16.23], [4.05, 8.92, 16.52], [0.0, 6.87, 17.04], [4.12, 4.77, 17.53], [0.0, 2.87, 17.86], [4.12, 0.97, 18.19], [2.73, 9.06, 18.67], [1.33, 7.02, 19.19], [2.73, 5.06, 19.48], [1.33, 3.11, 19.77], [2.73, 1.06, 20.3], [4.12, 9.15, 20.78], [0.0, 7.25, 21.11], [4.12, 5.35, 21.44], [0.0, 3.25, 21.92], [4.05, 1.2, 22.44], [2.73, 9.44, 22.73], [1.33, 7.48, 23.02], [2.73, 5.44, 23.55], [1.4, 3.34, 24.03], [2.78, 1.46, 24.41], [4.06, 9.81, 24.71], [5.38, 7.75, 25.1], [4.18, 5.59, 25.55], [0.03, 3.61, 25.99], [4.09, 1.67, 26.46], [2.74, 10.04, 26.92], [1.55, 7.8, 27.01], [2.82, 5.92, 27.35], [1.48, 4.07, 27.88], [3.09, 2.37, 28.8], [4.32, 10.08, 28.81], [0.39, 8.2, 29.11], [4.27, 6.07, 29.23], [5.34, 13.48, 8.25], [3.76, 11.87, 7.65], [2.23, 20.23, 8.49], [1.38, 18.28, 7.97], [2.81, 17.07, 9.37], [1.55, 14.52, 9.52], [2.62, 12.34, 9.75], [1.3, 10.3, 9.98], [0.37, 18.55, 10.25], [4.29, 16.49, 11.14], [0.02, 14.49, 11.34], [4.13, 12.59, 11.66], [0.01, 10.48, 12.15], [1.33, 18.64, 12.69], [2.73, 16.68, 12.98], [1.33, 14.73, 13.27], [2.73, 12.68, 13.79], [1.4, 10.59, 14.28], [0.0, 18.87, 14.61], [4.12, 16.97, 14.94], [0.0, 14.87, 15.42], [4.05, 12.83, 15.94], [0.0, 10.87, 16.23], [1.33, 19.1, 16.52], [2.73, 17.06, 17.04], [1.4, 14.96, 17.53], [2.73, 13.06, 17.86], [1.4, 11.16, 18.19], [0.0, 19.25, 18.67], [4.05, 17.2, 19.19], [0.0, 15.25, 19.48], [4.05, 13.29, 19.77], [0.0, 11.25, 20.3], [1.4, 19.34, 20.78], [2.73, 17.43, 21.11], [1.4, 15.53, 21.44], [2.73, 13.44, 21.92], [1.33, 11.39, 22.44], [0.0, 19.62, 22.73], [4.05, 17.67, 23.02], [0.0, 15.62, 23.55], [4.12, 13.52, 24.03], [0.02, 11.64, 24.37], [1.34, 20.01, 24.73], [2.5, 17.83, 24.99], [1.36, 15.72, 25.63], [2.73, 13.76, 26.02], [1.19, 11.94, 26.41], [0.21, 20.01, 27.06], [4.12, 17.99, 26.95], [5.27, 15.97, 27.31], [3.92, 14.24, 28.08], [0.13, 12.35, 28.83], [1.87, 20.18, 29.03], [2.98, 17.8, 29.11], [0.91, 16.48, 29.28], [0.46, 12.89, 42.75], [1.82, 10.35, 42.68], [3.18, 12.89, 42.75], [1.83, 15.44, 40.57], [1.83, 12.07, 40.46], [4.55, 13.71, 40.46], [0.47, 12.89, 38.19], [1.83, 10.34, 38.19], [3.19, 12.89, 38.19], [1.84, 15.44, 35.94], [1.86, 12.06, 35.89], [4.54, 13.74, 35.88], [0.51, 12.9, 33.62], [1.82, 10.36, 33.6], [3.24, 12.87, 33.55], [1.99, 15.33, 31.58], [1.78, 12.12, 31.17], [4.7, 13.55, 31.19], [3.18, 7.8, 42.75], [4.55, 5.25, 42.68], [0.46, 7.8, 42.75], [4.56, 10.34, 40.57], [4.55, 6.98, 40.46], [1.83, 8.62, 40.46], [3.19, 7.79, 38.19], [4.55, 5.25, 38.19], [0.46, 7.8, 38.19], [4.55, 10.35, 35.96], [4.54, 6.92, 35.94], [1.8, 8.66, 35.94], [3.16, 7.86, 33.73], [4.54, 5.2, 33.6], [0.43, 7.75, 33.68], [4.55, 10.34, 31.62], [4.3, 6.97, 31.51], [1.79, 8.48, 31.4], [0.46, 2.71, 42.75], [1.82, 0.16, 42.68], [3.18, 2.71, 42.75], [1.83, 5.25, 40.57], [1.83, 1.88, 40.46], [4.55, 3.53, 40.46], [0.47, 2.7, 38.19], [1.83, 0.16, 38.19], [3.19, 2.7, 38.19], [1.83, 5.23, 35.86], [1.79, 1.89, 35.91], [4.57, 3.52, 35.9], [0.42, 2.71, 33.52], [1.82, 0.21, 33.67], [3.15, 2.75, 33.64], [1.58, 5.12, 30.58], [1.86, 1.91, 31.3], [4.39, 3.21, 31.19], [3.18, 17.99, 42.75], [4.55, 15.44, 42.68], [0.46, 17.99, 42.75], [4.56, 0.16, 40.57], [4.55, 17.16, 40.46], [1.83, 18.81, 40.46], [3.19, 17.98, 38.19], [4.55, 15.43, 38.19], [0.46, 17.98, 38.19], [4.55, 0.16, 35.86], [4.57, 17.14, 35.89], [1.85, 18.8, 35.89], [3.26, 17.98, 33.57], [4.64, 15.42, 33.54], [0.53, 17.94, 33.6], [4.67, 0.13, 30.37], [4.7, 17.26, 31.23], [1.84, 19.02, 31.45]], "relaxed_positions_A": [[2.62, 3.3, 8.25], [1.03, 1.69, 7.65], [4.95, 10.04, 8.49], [4.1, 8.09, 7.97], [0.08, 6.88, 9.37], [4.27, 4.33, 9.52], [5.35, 2.15, 9.75], [4.02, 0.12, 9.98], [3.09, 8.37, 10.25], [1.57, 6.3, 11.14], [2.74, 4.3, 11.34], [1.41, 2.41, 11.66], [2.74, 0.29, 12.15], [4.05, 8.45, 12.69], [0.0, 6.5, 12.98], [4.05, 4.54, 13.27], [0.0, 2.5, 13.79], [4.12, 0.4, 14.28], [2.73, 8.68, 14.61], [1.4, 6.78, 14.94], [2.73, 4.69, 15.42], [1.33, 2.64, 15.94], [2.73, 0.69, 16.23], [4.05, 8.92, 16.52], [0.0, 6.87, 17.04], [4.12, 4.77, 17.53], [0.0, 2.87, 17.86], [4.12, 0.97, 18.19], [2.73, 9.06, 18.67], [1.33, 7.02, 19.19], [2.73, 5.06, 19.48], [1.33, 3.11, 19.77], [2.73, 1.06, 20.3], [4.12, 9.15, 20.78], [0.0, 7.25, 21.11], [4.12, 5.35, 21.44], [0.0, 3.25, 21.92], [4.05, 1.2, 22.44], [2.73, 9.44, 22.73], [1.33, 7.48, 23.02], [2.73, 5.44, 23.55], [1.4, 3.34, 24.03], [2.79, 1.47, 24.42], [4.07, 9.81, 24.7], [5.39, 7.77, 25.13], [4.2, 5.59, 25.54], [0.03, 3.61, 25.99], [4.09, 1.69, 26.46], [2.74, 10.06, 26.89], [1.59, 7.81, 27.0], [2.85, 5.92, 27.35], [1.48, 4.07, 27.87], [3.1, 2.4, 28.85], [4.32, 10.08, 28.8], [0.39, 8.2, 29.08], [4.31, 6.06, 29.21], [5.34, 13.48, 8.25], [3.76, 11.87, 7.65], [2.23, 20.23, 8.49], [1.38, 18.28, 7.97], [2.81, 17.07, 9.37], [1.55, 14.52, 9.52], [2.62, 12.34, 9.75], [1.3, 10.3, 9.98], [0.37, 18.55, 10.25], [4.29, 16.49, 11.14], [0.02, 14.49, 11.34], [4.13, 12.59, 11.66], [0.01, 10.48, 12.15], [1.33, 18.64, 12.69], [2.73, 16.68, 12.98], [1.33, 14.73, 13.27], [2.73, 12.68, 13.79], [1.4, 10.59, 14.28], [0.0, 18.87, 14.61], [4.12, 16.97, 14.94], [0.0, 14.87, 15.42], [4.05, 12.83, 15.94], [0.0, 10.87, 16.23], [1.33, 19.1, 16.52], [2.73, 17.06, 17.04], [1.4, 14.96, 17.53], [2.73, 13.06, 17.86], [1.4, 11.16, 18.19], [0.0, 19.25, 18.67], [4.05, 17.2, 19.19], [0.0, 15.25, 19.48], [4.05, 13.29, 19.77], [0.0, 11.25, 20.3], [1.4, 19.34, 20.78], [2.73, 17.43, 21.11], [1.4, 15.53, 21.44], [2.73, 13.44, 21.92], [1.33, 11.39, 22.44], [0.0, 19.62, 22.73], [4.05, 17.67, 23.02], [0.0, 15.62, 23.55], [4.12, 13.52, 24.03], [0.03, 11.65, 24.38], [1.33, 20.02, 24.73], [2.5, 17.87, 25.02], [1.37, 15.73, 25.62], [2.74, 13.77, 26.02], [1.19, 11.96, 26.42], [0.22, 20.01, 27.07], [4.16, 17.97, 26.93], [5.28, 15.95, 27.3], [3.93, 14.23, 28.07], [0.14, 12.35, 28.87], [1.87, 20.19, 29.03], [2.98, 17.83, 29.07], [0.92, 16.48, 29.29], [0.45, 12.89, 42.75], [1.82, 10.34, 42.68], [3.18, 12.89, 42.75], [1.82, 15.43, 40.57], [1.82, 12.07, 40.46], [4.55, 13.71, 40.46], [0.46, 12.88, 38.19], [1.82, 10.34, 38.19], [3.18, 12.89, 38.19], [1.83, 15.43, 35.97], [1.85, 12.07, 35.88], [4.54, 13.73, 35.88], [0.5, 12.89, 33.62], [1.8, 10.34, 33.61], [3.22, 12.87, 33.55], [1.97, 15.36, 31.63], [1.79, 12.14, 31.19], [4.67, 13.58, 31.21], [3.18, 7.8, 42.75], [4.54, 5.25, 42.68], [0.45, 7.8, 42.75], [4.55, 10.34, 40.57], [4.55, 6.97, 40.46], [1.82, 8.62, 40.46], [3.18, 7.79, 38.19], [4.55, 5.24, 38.19], [0.46, 7.79, 38.19], [4.55, 10.35, 35.98], [4.53, 6.94, 35.94], [1.79, 8.64, 35.94], [3.13, 7.83, 33.74], [4.54, 5.2, 33.6], [0.41, 7.76, 33.67], [4.52, 10.35, 31.63], [4.25, 6.98, 31.5], [1.79, 8.47, 31.4], [0.45, 2.7, 42.75], [1.82, 0.16, 42.68], [3.18, 2.7, 42.75], [1.82, 5.25, 40.57], [1.82, 1.88, 40.46], [4.55, 3.52, 40.46], [0.46, 2.7, 38.19], [1.82, 0.15, 38.19], [3.18, 2.7, 38.19], [1.82, 5.23, 35.81], [1.78, 1.89, 35.9], [4.57, 3.5, 35.89], [0.43, 2.71, 33.53], [1.83, 0.2, 33.67], [3.15, 2.73, 33.64], [1.57, 5.14, 30.6], [1.85, 1.94, 31.3], [4.42, 3.22, 31.21], [3.18, 17.98, 42.75], [4.54, 15.44, 42.68], [0.45, 17.98, 42.75], [4.55, 0.15, 40.57], [4.55, 17.16, 40.46], [1.82, 18.8, 40.46], [3.18, 17.98, 38.19], [4.55, 15.43, 38.19], [0.46, 17.98, 38.19], [4.54, 0.15, 35.83], [4.56, 17.14, 35.88], [1.84, 18.78, 35.9], [3.26, 17.98, 33.57], [4.63, 15.43, 33.55], [0.52, 17.95, 33.61], [4.66, 0.14, 30.45], [4.69, 17.27, 31.22], [1.83, 19.0, 31.45]], "largest_force_eV_per_A": 0.034}, "notes_on_the_results": {"warnings": ["The Fermi level has reached r²SCAN's own conduction band, whose carriers hold it back, so the barriers are less sure. The edges are read just behind the relaxed atoms."]}, "run_times": ["structure search with the learned potential PET-MAD and D3 (184 atoms): 339 s on 16 vCPUs (AMD EPYC).", "r²SCAN+rVV10 potentials and edges of a bulk crystal in our DFT code (8 atoms): 5 s on 16 vCPUs (AMD EPYC).", "HSE06 band edges of a bulk crystal in our DFT code (8 atoms): 12 s on 16 vCPUs (AMD EPYC).", "r²SCAN+rVV10 relaxation of a slab in our DFT code, 7 runs (72 to 184 atoms): 62 to 831 s each on 16 vCPUs (AMD EPYC).", "r²SCAN+rVV10 single point of a slab in our DFT code, 3 runs (184 atoms): 249 to 655 s each on 60 vCPUs (Intel Xeon).", "r²SCAN+rVV10 single point of a slab in our DFT code, 4 runs (72 to 112 atoms): 113 to 214 s each on 16 vCPUs (AMD EPYC, Intel Xeon)."]}